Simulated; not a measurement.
{"property": "local vibrational modes of a defect", "host": "silicon", "formula": "Si", "defect": "Ga on a site of Si paired with an interstitial F", "symbol": "Ga_Si–F_i", "charge": "0", "space_group_of_the_host": "Fd-3m", "series": ["Local modes of an interstitial F paired with another defect, in silicon", "Local modes of Ga_Si–F_i in silicon, by charge", "Local modes of Ga_Si–F_i(0) across hosts"], "method": "Every value is calculated by DFT, and not measured, in the plane-wave PAW program VASP 6.6.1, and is in the meta-GGA r²SCAN unless it's under another method's name. The cell has 216 sites, on the lattice of r²SCAN in our DFT code, with one mean-value k-point, a cutoff of 500 eV and the PAW files F_GW_new, Ga_d_GW and Si. Each run began with a rough one in PBEsol. The form and spin that it starts from were the lowest at this charge in HSE06, in a search of many sites, shapes and spins in our DFT code, on an earlier build, in which this charge is stable for some Fermi levels. That leaves out states whose carrier spreads into the host's bands. Such a search misses a lower form in about 4% of cases. r²SCAN relaxed that start, and moved the light atom (F#1) by ±0.02 Å along three axes. The other force constants began as the perfect supercell's in r²SCAN, with guessed springs for new bonds. Those that a local mode needs were then calculated, by further moves along it, until at least 95% of it lay along calculated moves. That analysis is by our own code. To compare methods, r²SCAN, the screened hybrid HSE06 and the GGAs PBEsol and RPBE were each set to relax the defect in a cell of 64 sites with one k-point, and to move it there along the highest of those modes, up to three (only the highest of a degenerate set), allowing for a small change in their shape. All keep that one lattice. Each method's own would change its values. There is no dispersion term, spin–orbit coupling, temperature or zero-point expansion of the lattice.", "lab_check": "For modes of heavier atoms, r²SCAN passed a check against 45 measured lines in semiconductors, with none in an oxide. It found no mode for one. Its harmonic values of the rest were 2.0% off on average and 9% at worst, and its changes between defects in one host were 8% off, with the right sign in 269 of the 270 that were over 3%. HSE06 was about 2% off, and PBEsol and RPBE 3 to 4% too low. Over both H and heavier atoms, 45 isotope shifts were 4.6% off. Most of the measured lines were read in abstracts, reviews and tables, and no mode in a gap of the host's bands was among them.", "known_error": "In four defects in silicon, a 2×2×2 k-mesh changed the local modes in this cell by at most 1.3%. But it changed the two of H beside Pt by 6% and 25%, and H beside Ag didn't converge on it, so a defect with a deep level and a soft bond can be much further off. Harder PAW files at 950 eV changed 115 defects' modes by 0.5% on average and 7% at most. Moving every atom changed three defects' by at most 0.2%. A mode near a band's edge can count as local in one cell and not in another, and one can be missed if it's weakly localised, above all in a gap, or if it lies mostly on a displaced neighbour. Under 1,000 cm⁻¹ HSE06's values, which come from its forces, are now and then rough. ", "definitions": "A local mode here lies outside the perfect crystal's phonon bands (over 1% above their top, or in a gap and 2.5% clear of them), and has at least 30% of its kinetic energy on the light atoms and their neighbours. The defect's other atoms may have modes of their own, which are given apart, and only where they were calculated and lie over 2% above the bands. The point group is that of the atoms within about 3 Å of the defect, to 0.05 Å. Modes that it makes degenerate are given as one, at their mean, since the cell's shape and its k-points can split them, and can lower the point group too. Wavenumbers are harmonic unless they're called anharmonic, and are for each element's commonest isotope. Whether a mode shows in infrared absorption or Raman scattering isn't calculated. A light atom's force constants and own wavenumbers are with every other atom held, along its three principal axes, and aren't lines of a spectrum. Its quartiles are those of the wavenumbers among which its kinetic energy along that axis is shared once all atoms move. Inside the host's bands these are rough, since they rest mostly on the perfect crystal's force constants, and are no sharp lines. A small v is a vacancy.", "structure_in_r²SCAN": {"shape": "One F lies between the sites, with 1 Si at 1.65 Å and 1 Ga at 2.00 Å. One Ga lies 0.72 Å from a 4-fold site of Si, with 1 F at 2.00 Å and 3 Si at 2.34 to 2.36 Å. Those two atoms are 2.00 Å apart.", "point_group": "C1", "atoms_Å": {"F#1": "0.000 0.000 0.000", "Si#2": "-1.147 0.928 0.744", "Ga#3": "0.895 -1.152 -1.363"}, "largest_force_left_eV/Å": 0.007}, "electrons_in_r²SCAN": {"net_spin_μB": 0, "least_gap_within_one_spin_at_the_k_point_eV": 1.09, "energies_of_other_net_spins_above_it_unrelaxed_with_64_sites_and_one_k_point_eV": {"2 μB": 1.23}}, "top_of_the_host's_phonon_bands_in_r²SCAN": "519 cm⁻¹, from the force constants of a perfect cell of 216 sites.", "local_modes": [{"r²SCAN_wavenumber_cm⁻¹": 751, "degeneracy": 1, "lies": "45% above the host's phonon bands", "motion": "It mainly stretches Si#2–F#1.", "shares_of_its_kinetic_energy": {"F#1": 0.68, "Si#2": 0.32}, "moves_for_a_longest_of_1": {"F#1": "0.65 -0.57 -0.51", "Si#2": "-0.40 0.32 0.25"}, "changes_of_bonds_with_those_moves": {"F#1–Si#2": 1.56, "F#1–Ga#3": -0.98}, "direction_of_F#1's_move": "6° from a ⟨111⟩ direction", "isotopes_in_r²SCAN": [{"change": "³⁰Si in place of ²⁸Si at Si#2", "wavenumber_cm⁻¹": 743, "shift_cm⁻¹": -7.9}], "by_method_with_64_sites_and_one_k_point_cm⁻¹": {"r²SCAN": 736, "HSE06": 748, "PBEsol": 682, "RPBE": 686}, "methods'_range_as_%_of_their_mean": 9.2}], "light_atoms_in_r²SCAN": [{"atom": "F#1", "neighbours_Å": {"Si#2": 1.652, "Ga#3": 1.997}, "angle_between_them_°": 161, "principal_axes": [{"axis": "-0.63 0.57 0.52", "force_constant_eV/Å²": 28.6, "own_wavenumber_cm⁻¹": 640, "quartiles_cm⁻¹": [350, 750, 750]}, {"axis": "0.70 0.12 0.71", "force_constant_eV/Å²": 1.5, "own_wavenumber_cm⁻¹": 146, "quartiles_cm⁻¹": [60, 60, 170]}, {"axis": "-0.34 -0.81 0.47", "force_constant_eV/Å²": 0.7, "own_wavenumber_cm⁻¹": 100, "quartiles_cm⁻¹": [20, 20, 110]}]}], "bonds_by_method_with_64_sites_and_one_k_point_Å": {"F#1–Si#2": {"r²SCAN": 1.659, "HSE06": 1.653, "PBEsol": 1.682, "RPBE": 1.683}}, "host_crystal": {"primitive_cell_Å": ["0.0000 2.7221 -2.7221", "-2.7221 -2.7221 0.0000", "0.0000 2.7221 2.7221"], "supercell_matrices": {"216 sites": [[-3, -6, -3], [-3, 0, 3], [-3, 0, -3]], "64 sites": [[-2, -4, -2], [-2, 0, 2], [-2, 0, -2]]}}, "run_times": ["r²SCAN relaxation, force constants and local modes, in VASP, in the main cell (217 atoms): 3,093 s on 32 vCPUs (AMD EPYC).", "r²SCAN relaxation and displacements, in VASP, in the small cell (65 atoms): 689 s on 16 vCPUs (AMD EPYC).", "HSE06 relaxation and displacements, in VASP, in the small cell (65 atoms): 983 s on 16 vCPUs (Intel Xeon).", "PBEsol relaxation and displacements, in VASP, in the small cell (65 atoms): 152 s on 16 vCPUs (AMD EPYC).", "RPBE relaxation and displacements, in VASP, in the small cell (65 atoms): 204 s on 16 vCPUs (AMD EPYC).", "r²SCAN single point at another spin, in VASP, in the small cell (65 atoms): 93 s on 16 vCPUs (AMD EPYC)."]}